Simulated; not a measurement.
{"property": "nucleation of a metal on a surface: a small cluster, flat against heaped", "metal": "In", "atoms": 3, "substrate": "Ir(111)", "series": ["In clusters on Ir(111), by the number of atoms", "Clusters of 3 atoms on Ir(111), by the metal", "Clusters of 3 In atoms, by the substrate"], "slab": "The slab was cut from the bulk crystal, and its lowest 32 atoms are held. Its cell has 64 atoms.", "method": "Plane-wave PAW DFT, with a dipole correction, a 3×3 k-mesh and 0.15 eV of Gaussian smearing, from which the energies are extrapolated to none. r²SCAN+rVV10 (cutoff 570 eV) chose the structures. RPBE (420 eV) and PBEsol (420 eV) relaxed those again wherever they give a value, with no wider search. Each of these has its own lattice constant. In the DFT code each final energy had a search for lower electronic states with collinear spins, which doesn't try every magnetic order. There is no spin–orbit, zero-point or thermal term, and no vibrations were calculated. The free atom is in each method's lowest state, which needn't be the real atom's.", "search": "The learned potentials PET-MAD-S v1.6.0 and PET-OMat-S v1.0.0 (with D3) relaxed 200 random, grown and altered starts, and any that split or came within 4.3 Å of its periodic image was dropped. r²SCAN+rVV10 at 450 eV on a 2×2 k-mesh shifted off Γ began to relax 8 of their low structures, and went on with 5, of which 2 had the full settings. A potential also chose some of the relaxations' steps, but every structure here ends on DFT's own forces (at most 0.06 eV/Å, or 0.08 in the other relaxed methods).", "definitions": "A cluster is heaped if an atom sits on top of others, or stands over 1.2 Å above one and clearly further from the slab, so an upright one counts. Any other is called flat, and can be tilted, puckered or even three-dimensional. Either may be a saddle. One under which a bond of the slab has parted counts apart, as reacted. Reactions, alloying and defects weren't searched for. But for their difference, the energies are of the lower of flat and heaped, and a positive binding is a gain.", "known_errors": "This method missed our own marks against measurements. In r²SCAN+rVV10, dimers' binding on metals had a median error of 47% (0.09 eV; always guessing the measured median gives 34%), too strong in 6 of 14, with the right sign in 10 of 11 changes over 0.1 eV. Lone atoms' binding, nearly all on metals, had a median error of 26% (0.53 eV; always guessing the measured median gives 15%), too strong in 21 of 26, with the right sign in 48 of 62 changes over 0.1 eV. Whether the flat cluster of six is the lower gave the observed wetting in 50 of 59 pairs, and wrongly said 'wets' in 9 and 'does not wet' in 0, while guessing that metals alone are wetted gets 50. No nitride, silica or passivated face was among these. A search of twice the effort from another seed, on 25 random pairs of this sort, ended over 0.1 eV lower for 8 of 129 structures and as much higher for 1 (by at most 1.2 eV, or 11% of that one's binding against free atoms). It found 6 forms that the first hadn't, and missed 3. With a denser mesh (and a metal one layer thicker) or a wider sheet, the binding per atom of 12 clusters of four against free atoms moved by at most 0.09 eV (2%). Heaped less flat moved by at most 0.11 eV (10% of its mean size), but for one case whose new search missed the lowest heap, by 2.0 eV.", "energies_eV": {"binding per atom, against lone adatoms": {"r²SCAN+rVV10": 0.07, "RPBE": 0.0, "PBEsol": 0.08}, "binding of the last atom, against a lone adatom": {"r²SCAN+rVV10": 0.15, "RPBE": 0.01, "PBEsol": 0.18}, "binding per atom, against free atoms": {"r²SCAN+rVV10": 3.73, "RPBE": 2.81, "PBEsol": 3.67}}, "agreement_on_the_sign": {"binding per atom, against lone adatoms": "too close to tell, as a value is within 0.04 eV of zero"}, "forms_not_found": {"heaped": "Of the heaped structures that r²SCAN+rVV10 followed, 1 became flat."}, "structures_in_r²SCAN+rVV10": {"surface_cell_ang": [[10.84, 0.0], [5.42, 9.39]], "flat": {"shape": "planar", "raised_atoms": 0, "distances_between_neighbours_ang": [3.15, 3.15, 3.15], "each_atom's_nearest_in_the_slab_ang": ["Ir 2.68, Ir 2.87, Ir 2.87", "Ir 2.68, Ir 2.87, Ir 2.87", "Ir 2.68, Ir 2.87, Ir 2.87"], "heights_over_the_clean_slab's_highest_atom_but_H_ang": [2.34, 2.34, 2.34], "largest_move_of_a_slab_atom_but_H_ang": 0.06, "bader_charge_e": 1.37, "atoms'_Hirshfeld_moments_muB": [0.0, 0.0, 0.0], "moment_of_the_cell_muB": 0.0, "work_function_eV": 4.73, "binding_within_the_cluster_lifted_off_and_frozen_eV": 3.0, "binding_of_that_frozen_cluster_to_the_slab_eV": 8.2, "distance_to_its_periodic_image_ang": 7.7, "atoms_from_its_middle_ang": ["In 0.00 -1.82 0.00", "In 1.57 0.91 0.00", "In -1.58 0.91 0.00"], "nearest_slab_atoms_ang": ["Ir 0.00 -3.18 -2.31", "Ir -2.75 1.59 -2.31", "Ir 2.75 1.59 -2.31", "Ir 0.00 1.61 -2.29", "Ir 1.39 -0.80 -2.29", "Ir -1.39 -0.80 -2.29"]}}, "lone_adatom": {"binding_against_the_free_atom_eV": {"r²SCAN+rVV10": 3.67, "RPBE": 2.82, "PBEsol": 3.59}, "in_r²SCAN+rVV10": {"each_atom's_nearest_in_the_slab_ang": ["Ir 2.78, Ir 2.78, Ir 2.78"], "heights_over_the_clean_slab's_highest_atom_but_H_ang": [2.28], "largest_move_of_a_slab_atom_but_H_ang": 0.06, "bader_charge_e": 0.57, "atoms'_Hirshfeld_moments_muB": [0.0], "moment_of_the_cell_muB": 0.0, "work_function_eV": 5.09}}, "free_atom's_unpaired_electrons": {"r²SCAN+rVV10": 1.0, "RPBE": 1.0, "PBEsol": 1.0}, "clean_slab_in_r²SCAN+rVV10": {"work_function_eV": 5.57}, "other_runs": "Those of the lone adatom, the clean slab and the other references are in this pair's record of two atoms, and each smaller cluster's in its own.", "run_times": ["search for a cluster's structures on the learned potential PET-MAD-S v1.6.0 (67 atoms): 390 s on 8 vCPUs (AMD EPYC).", "search for a cluster's structures on the learned potential PET-OMat-S v1.0.0 (67 atoms): 178 s on 8 vCPUs (Intel Xeon).", "r²SCAN+rVV10 points of a first look at a cluster (first steps chosen on PET-MAD-S v1.6.0, corrected to them), in the DFT code, 2 runs (67 atoms): 17 s each on one H100.", "r²SCAN+rVV10 points of a first look at a cluster (first steps chosen on PET-OMat-S v1.0.0, corrected to them), in the DFT code, 6 runs (67 atoms): 15 to 17 s each on one H100.", "r²SCAN+rVV10 points that relax a cluster (first steps chosen on PET-OMat-S v1.0.0, corrected to them), in the DFT code (67 atoms): 44 s on one H100.", "r²SCAN+rVV10 points that relax a cluster, with the search for lower states (first steps chosen on PET-OMat-S v1.0.0, corrected to them), in the DFT code (67 atoms): 45 s on one H100.", "r²SCAN+rVV10 points that relax a cluster, with the search for lower states (first steps chosen on PET-MAD-S v1.6.0, corrected to them), in the DFT code (67 atoms): 48 s on one H100.", "RPBE points that relax a cluster, with the search for lower states (first steps chosen on PET-MAD-S v1.6.0, corrected to them), in the DFT code (67 atoms): 27 s on one H100.", "PBEsol points that relax a cluster, with the search for lower states (first steps chosen on PET-MAD-S v1.6.0, corrected to them), in the DFT code (67 atoms): 26 s on one H100.", "r²SCAN+rVV10 single points of a cluster lifted off its slab, with the search for lower states, in the DFT code (3 atoms): 13 s on one H100."]}